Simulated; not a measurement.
{"material": "amorphous Si₈₁Ta₁₉ oxide", "family": "silicate, aluminate and oxynitride glasses", "design": {"Al": 0, "Mg": 0, "Sr": 0, "La": 0, "Y": 0, "Sc": 0, "Ta": 19, "Ti": 0, "nitrogen": 0}, "nominal_atomic_percent": {"Si": 26.17, "Ta": 6.14, "O": 67.69}, "method": "One small cell of this glass, which a learned potential quenched from the melt. r²SCAN in the DFT code relaxed the atoms without spin, in a cell whose volume the potential had set, and HSE06 was run on the result. A gap lies between a cell's highest filled and lowest empty levels at Γ, so tail and defect states count. The formation energy is from the elements' crystals and O₂ and N₂ molecules, with no correction. The quench is many orders of magnitude faster than any real melt's, and the glass has no hydrogen or pores, so a deposited film may be denser or lighter. This composition may crystallise or unmix when it is really melted.", "check_against_measurements": "None of these values has been checked against measurements.", "atoms_in_the_cell": {"O": 52, "Si": 21, "Ta": 4}, "shows_crystalline_order": false, "formation_energy_ev_per_atom": -2.912, "r2scan_gap_ev": 3.692, "hse06_gap_ev": 4.892, "relaxation": {"converged": true, "steps": 10, "energy_change_ev": -0.134, "largest_force_left_ev_per_angstrom": 0.024}, "structure_from_the_learned_potential": {"cubic_cell_side_angstrom": 10.63, "positions_angstrom": {"O": [[2.954, 7.408, 8.722], [6.378, 4.257, 7.384], [1.878, 9.407, 10.081], [5.936, 4.876, 3.627], [3.704, 5.311, 9.968], [8.463, 7.03, 3.414], [5.188, 5.96, 5.935], [1.351, 5.421, 2.242], [3.474, 5.699, 3.595], [6.511, 8.214, 6.333], [10.196, 5.584, 6.705], [5.037, 3.742, 0.807], [1.955, 9.262, 4.547], [7.165, 0.663, 6.883], [10.331, 7.25, 1.354], [4.77, 2.886, 5.158], [9.181, 0.902, 2.04], [3.893, 10.056, 8.673], [8.197, 9.276, 8.174], [9.031, 7.876, 6.168], [1.862, 9.133, 7.218], [8.366, 4.098, 8.941], [9.738, 9.293, 2.906], [7.033, 2.108, 1.193], [4.025, 8.428, 5.95], [2.299, 10.233, 2.075], [8.54, 1.314, 8.98], [8.617, 0.368, 4.605], [1.941, 4.915, 8.021], [5.906, 0.621, 4.601], [9.385, 2.855, 0.326], [3.187, 0.904, 4.27], [8.011, 4.915, 5.2], [8.751, 3.215, 3.001], [6.292, 5.438, 9.852], [2.35, 7.703, 1.382], [7.486, 2.665, 5.121], [4.719, 1.306, 0.031], [6.346, 10.46, 9.391], [1.978, 6.879, 5.596], [4.294, 9.422, 0.493], [1.223, 6.072, 10.24], [0.553, 0.668, 3.769], [5.098, 6.235, 1.484], [10.608, 2.966, 8.481], [9.927, 2.945, 5.818], [10.223, 4.79, 4.2], [0.217, 7.171, 3.967], [5.399, 7.475, 3.885], [7.701, 6.564, 8.033], [1.773, 4.139, 5.432], [4.824, 1.935, 2.613]], "Si": [[4.831, 10.47, 9.954], [7.575, 0.144, 8.373], [2.627, 9.007, 8.657], [8.988, 3.577, 4.607], [5.284, 7.541, 5.523], [2.018, 10.594, 3.65], [7.166, 5.099, 8.538], [2.452, 5.919, 9.181], [2.7, 9.207, 0.878], [9.217, 2.773, 9.332], [2.414, 8.42, 5.837], [1.182, 6.572, 1.135], [9.8, 7.722, 2.784], [4.983, 6.088, 3.099], [8.582, 2.335, 1.641], [4.65, 1.577, 4.167], [9.68, 0.185, 3.378], [5.424, 2.244, 1.165], [5.041, 5.218, 0.208], [7.823, 7.993, 7.263], [7.313, 1.026, 5.32]], "Ta": [[9.321, 6.368, 5.064], [1.685, 5.58, 4.188], [0.535, 4.047, 6.953], [6.025, 4.283, 5.474]]}}, "structure_relaxed_by_dft": {"cubic_cell_side_angstrom": 10.63, "positions_angstrom": {"O": [[2.988, 7.38, 8.767], [6.408, 4.278, 7.357], [1.87, 9.371, 10.101], [5.918, 4.871, 3.623], [3.627, 5.228, 10.038], [8.465, 7.078, 3.447], [5.247, 5.972, 5.914], [1.34, 5.424, 2.255], [3.474, 5.701, 3.622], [6.582, 8.231, 6.232], [10.178, 5.529, 6.731], [5.233, 3.734, 0.719], [1.987, 9.246, 4.566], [7.131, 0.669, 6.846], [10.326, 7.27, 1.367], [4.761, 2.89, 5.171], [9.269, 0.872, 2.026], [3.878, 10.045, 8.691], [8.181, 9.306, 8.143], [9.11, 7.871, 6.196], [1.884, 9.087, 7.24], [8.273, 4.135, 9.04], [9.803, 9.287, 2.981], [7.048, 1.987, 1.291], [4.059, 8.412, 5.962], [2.297, 10.219, 2.096], [8.454, 1.356, 8.965], [8.614, 0.396, 4.589], [1.914, 4.933, 8.025], [5.908, 0.643, 4.541], [9.352, 2.836, 0.332], [3.203, 0.891, 4.284], [8.022, 4.922, 5.15], [8.793, 3.173, 3.004], [6.191, 5.586, 9.764], [2.343, 7.696, 1.416], [7.464, 2.681, 5.097], [4.728, 1.282, 0.061], [6.316, 10.457, 9.36], [2.011, 6.852, 5.611], [4.282, 9.409, 0.5], [1.191, 6.093, 10.244], [0.58, 0.675, 3.821], [5.052, 6.211, 1.476], [10.52, 2.998, 8.485], [9.925, 2.963, 5.79], [10.216, 4.824, 4.188], [0.218, 7.148, 3.986], [5.388, 7.479, 3.844], [7.7, 6.586, 7.976], [1.761, 4.123, 5.397], [4.77, 2.027, 2.607]], "Si": [[4.819, 10.458, 9.967], [7.535, 0.167, 8.342], [2.631, 8.974, 8.689], [9.022, 3.591, 4.577], [5.319, 7.539, 5.483], [2.032, 10.583, 3.668], [7.135, 5.152, 8.528], [2.43, 5.903, 9.205], [2.695, 9.193, 0.896], [9.149, 2.802, 9.343], [2.445, 8.397, 5.857], [1.169, 6.575, 1.145], [9.807, 7.728, 2.804], [4.972, 6.08, 3.087], [8.599, 2.283, 1.655], [4.644, 1.601, 4.147], [9.715, 0.19, 3.404], [5.456, 2.23, 1.165], [5.027, 5.218, 0.184], [7.859, 8.017, 7.221], [7.299, 1.043, 5.287]], "Ta": [[9.313, 6.378, 5.055], [1.679, 5.573, 4.19], [0.534, 4.027, 6.96], [6.044, 4.266, 5.46]]}}, "run_times": ["a learned potential's quench at 7 K/ps in LAMMPS, 4 melts to a run, 4 runs (399 to 403 atoms): 3,870 to 5,503 s each on 4 vCPUs (AMD EPYC).", "a learned potential's quench of 6 small cells in LAMMPS (77 atoms): 165 s on 4 vCPUs (AMD EPYC).", "r²SCAN relaxation, 6 runs (77 to 81 atoms): 23 to 76 s each on 16 vCPUs (AMD EPYC, Intel Xeon).", "r²SCAN single point, 6 runs (77 to 81 atoms): 6 to 12 s each on 16 vCPUs (AMD EPYC, Intel Xeon).", "HSE06 single point, 6 runs (77 to 81 atoms): 13 to 21 s each on 16 vCPUs (AMD EPYC, Intel Xeon)."]}